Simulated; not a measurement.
{"subject": "Segregation of S to the Σ13 (510)[001] symmetric tilt boundary of Mo (bcc)", "series": ["Guests at the Σ13 (510)[001] symmetric tilt boundary of Mo (bcc), in which the guest changes", "S at the grain boundaries of Mo (bcc), in which the boundary changes", "S at the Σ13 (510)[001] symmetric tilt boundary of bcc metals, in which the host changes"], "method": "Plane-wave PAW r²SCAN, at a cutoff of 450 eV, with no spin–orbit coupling, zero-point energy or entropy. The periodic cell has 126 sites and one guest for every 0.76 nm² of the boundary, 9.3 Å from its images. Its size is fixed, and its second boundary, whose atoms are held, is 13.2 Å away. The learned potential PET-MAD proposed forms at the boundary from 62 starts. r²SCAN relaxed 4 of those forms, mostly the likeliest to be lowest. The perfect crystal, in a cell of 128 sites, was searched likewise. The starts had the guest both on sites and in holes, and an atom that it replaces goes to the perfect crystal. A guest beside a vacancy wasn't tried, and a large one may lie lower there. Relaxations ran to 0.015 eV/Å, looser than the program's default, on 6 k-points with a Gaussian smearing of 0.25 eV. Each energy is a single point on 30 k-points, at a smearing of 0.15 eV, with a search for lower electronic states, extrapolated to no smearing. In those the program solves a few k-points and interpolates to the rest, which isn't its default, and the search's trials take a coarser mesh. The other cells' meshes are about as dense. The other methods are such single points on r²SCAN's lowest structures, scaled to their own volume of Mo: PBEsol (300 eV, lengths × 0.9932) and RPBE (300 eV, lengths × 1.008). Neighbours are an element's atoms up to 1.25 times as far as its nearest. A segregation energy is a form's energy less that of the guest's lowest form in the perfect crystal, so a negative one means that the boundary binds it. Whether the guest would dissolve or precipitate isn't tested.", "known_errors": "In our tests on 14 cases in metals, twice the area moved the lowest segregation energy by 0.04 eV on average (6% of the mean size, and at most 0.20 eV), and the change in the work of separation by 0.05 eV on average (5% of the mean size, and at most 0.39 eV). Harder searches on other potentials found a form over 0.05 eV lower, in the bulk or at the boundary, in none of 40 random cases, and on the faces in 1 of 40.", "lab_check": "This sort missed its lab check, of segregation energies in metals. Differences between guests' enthalpies in one metal were off by 0.43 eV, or 139% of their measured size. The median of three of our higher-energy boundaries stood for a polycrystal. Ours is the lowest site's energy at 0 K, while a measurement is made hot, and averages over many sites.", "clean_boundary": {"method": "r²SCAN", "crystal": "bcc", "sigma": 13, "disorientation_deg": 22.62, "energy_J_m2": 1.951, "excess_volume_A": 0.21, "work_of_separation_J_m2": 4.9, "roomiest_hole_radius_A": 2.31, "roomiest_hole_radius_in_the_bulk_A": 1.76, "repeat_in_coincidence_cells": 1, "found_by": "A search of 3,068 trials on interatomic potentials, ranked by the learned PET-MAD, varied the grains' slide, the boundary's number of atoms and its repeat, at the crystal's composition. r²SCAN relaxed the lowest candidates, and this is the lowest of those that ended soundly, or the simplest that ties with it."}, "in_the_perfect_crystal": [{"form": "in place of Mo", "r²SCAN": {"site_without_the_guest": {"neighbours": "14 Mo at a mean 2.91 Å", "Voronoi_volume_A3": 15.6}, "guest_to_neighbours_A": {"Mo": [2.56, 2.56, 2.59, 2.6, 2.84, 2.85, 2.88, 2.89, 2.96, 3.16, 3.19]}, "guest_Voronoi_volume_A3": 15.5, "largest_move_of_the_host_A": 0.04, "guest_Bader_charge_e": -1.05}}], "at_the_boundary": [{"form": "interstitial, on the plane", "such_places_per_nm2": 3.95, "r²SCAN": {"nearest_site_of_the_clean_cell_A": 2.26, "guest_to_neighbours_A": {"Mo": [2.4, 2.4, 2.45, 2.45, 2.47, 2.48, 2.48, 2.48]}, "guest_Voronoi_volume_A3": 12.3, "largest_move_of_the_host_A": 0.19, "guest_Bader_charge_e": -1.33, "segregation_energy_eV": -2.97}}, {"form": "in place of Mo, 1.3 Å from the plane", "such_places_per_nm2": 7.9, "r²SCAN": {"site_without_the_guest": {"neighbours": "10 Mo at a mean 2.78 Å", "Voronoi_volume_A3": 16.1}, "guest_to_neighbours_A": {"Mo": [2.46, 2.48, 2.48, 2.55, 2.55, 2.71, 2.71, 2.8]}, "guest_Voronoi_volume_A3": 14.7, "largest_move_of_the_host_A": 0.24, "guest_Bader_charge_e": -1.16, "segregation_energy_eV": -2.42}}, {"form": "in place of Mo, on the plane (the tightest site)", "such_places_per_nm2": 3.95, "r²SCAN": {"site_without_the_guest": {"neighbours": "13 Mo at a mean 2.84 Å", "Voronoi_volume_A3": 15.0}, "guest_to_neighbours_A": {"Mo": [2.44, 2.45, 2.54, 2.54, 2.58, 2.58, 2.97, 2.98, 3.02, 3.02]}, "guest_Voronoi_volume_A3": 14.1, "largest_move_of_the_host_A": 0.31, "guest_Bader_charge_e": -1.14, "segregation_energy_eV": -1.37}}, {"form": "in place of Mo, 0.9 Å from the plane (the roomiest site)", "such_places_per_nm2": 3.95, "r²SCAN": {"site_without_the_guest": {"neighbours": "15 Mo at a mean 3.09 Å", "Voronoi_volume_A3": 18.9}, "guest_off_that_site_A": 0.92, "guest_to_neighbours_A": {"Mo": [2.45, 2.46, 2.49, 2.49, 2.7]}, "guest_Voronoi_volume_A3": 18.9, "largest_move_of_the_host_A": 0.15, "guest_Bader_charge_e": -1.01, "segregation_energy_eV": -0.47}}], "lowest_form": {"segregation_energy_eV": {"r²SCAN": -2.97, "PBEsol": -2.71, "RPBE": -2.63}, "agreement": "The methods agree on the sign. In r²SCAN, PBEsol and RPBE the boundary binds the guest. They span 0.34 eV, or 11% of the largest."}, "cohesion": {"method": "The cell is parted at the weakest cut that was found for the clean boundary (others may be as weak) by 13 Å of vacuum, with a dipole correction, and relaxed. The change in the work of separation is the guest's energy on the faces less that in its lowest form at the boundary (Rice and Wang's measure), so a positive one strengthens it and a negative one embrittles it. This is ideal brittle parting, with no plasticity, and it matters only as far as the guest gathers there. r²SCAN relaxed 3 of the potential's forms on the faces.", "lab_check": "This sort passed its lab check, of the sign of a guest's effect on cohesion in metals. Most of those measurements are loose, and the size of the change is unchecked.", "with_the_guest_in_its_lowest_form_on_or_just_under_either_face": {"form": "added, 1.1 Å beyond the outermost plane of a face", "r²SCAN": {"guest_to_neighbours_A": {"Mo": [2.52, 2.52, 2.54, 2.54, 2.87]}, "largest_move_of_the_host_A": 0.16, "guest_Bader_charge_e": -1.04, "change_in_work_function_eV": 0.35, "segregation_energy_eV": -5.11}, "change_in_work_of_separation_eV_per_guest": {"r²SCAN": -2.14, "PBEsol": -1.82, "RPBE": -2.07}, "at_this_coverage": {"r²SCAN": {"J_m2": -0.45, "percent_of_the_clean_work": -9.2}}, "agreement": "The methods agree on the sign. In r²SCAN, PBEsol and RPBE it lowers the work of separation of the boundary. They span 0.32 eV, or 15% of the largest."}, "with_the_guest_left_where_that_cut_finds_it": {"form": "added, 0.3 Å beyond the outermost plane of a face", "r²SCAN": {"guest_to_neighbours_A": {"Mo": [2.5, 2.5, 2.51, 2.51, 2.65]}, "largest_move_of_the_host_A": 0.34, "guest_Bader_charge_e": -1.07, "change_in_work_function_eV": 0.06, "segregation_energy_eV": -4.95}, "change_in_work_of_separation_eV_per_guest": {"r²SCAN": -1.98, "PBEsol": -1.67, "RPBE": -1.86}, "at_this_coverage": {"r²SCAN": {"J_m2": -0.42, "percent_of_the_clean_work": -8.5}}, "agreement": "The methods agree on the sign. In r²SCAN, PBEsol and RPBE it lowers the work of this parting, which isn't the easiest. They span 0.31 eV, or 16% of the largest."}}, "structure": {"about": "The lowest form at the boundary, relaxed in r²SCAN, in Å, from the guest outwards. The boundary is normal to z.", "cell": [[4.726, 8.033, 0.0], [-4.726, 8.033, 0.0], [0.0, 0.0, 26.383]], "atoms": "S 0.00 0.00 0.00; Mo 1.65 -1.75 0.00; Mo -1.65 -1.75 0.00; Mo 0.00 -0.57 2.38; Mo 0.00 -0.57 -2.38; Mo -1.60 1.35 1.32; Mo 1.60 1.35 -1.32; Mo 1.60 1.35 1.32; Mo -1.60 1.35 -1.32; Mo 0.00 3.20 0.00; Mo 0.00 -3.53 1.64; Mo 0.00 -3.53 -1.64; Mo 3.16 -0.55 -2.26; Mo -3.16 -0.55 2.26; Mo 3.16 -0.55 2.26; Mo -3.16 -0.55 -2.26; Mo 0.00 2.63 3.01; Mo 0.00 2.63 -3.01; Mo 1.59 -2.34 3.50; Mo 1.58 -2.34 -3.50; Mo -1.59 -2.35 3.50; Mo -1.59 -2.34 -3.50; Mo 1.58 0.73 4.21; Mo -1.58 0.73 4.21; Mo 1.58 0.73 -4.21; Mo -1.58 0.73 -4.21; Mo 1.57 4.51 -1.63; Mo 1.58 4.51 1.63; Mo -1.57 4.51 1.63; Mo -1.58 4.50 -1.63; Mo 3.16 2.63 3.00; Mo -3.16 2.63 3.00; Mo 3.16 2.63 -3.00; Mo -3.16 2.63 -3.00; Mo 1.57 -4.88 0.00; Mo -1.57 -4.88 0.00; Mo 0.00 -1.11 5.39; Mo 0.00 -1.11 -5.39; Mo 0.00 6.32 0.00; Mo 3.15 -1.11 5.37; Mo 3.15 -1.11 -5.37; Mo -3.15 -1.11 5.37; Mo -3.15 -1.11 -5.37; Mo 1.57 3.85 -4.78; Mo 1.57 3.85 4.78; Mo -1.57 3.85 4.78; Mo -1.58 3.85 -4.78; Mo 0.00 2.00 6.02; Mo 0.00 2.00 -6.02; Mo 0.00 -4.18 4.78; Mo 0.00 -4.18 -4.78; Mo 0.00 5.70 3.49; Mo 0.00 5.70 -3.49; Mo 0.00 -6.74 1.27; Mo -0.01 -6.74 -1.27; Mo 3.15 1.99 6.01; Mo -3.15 1.99 6.01; Mo 3.15 1.99 -6.02; Mo -3.15 1.99 -6.01; Mo -1.58 0.13 7.23; Mo 1.58 0.13 7.23; Mo -1.58 0.13 -7.23; Mo 1.57 0.13 -7.23; Mo 1.58 -2.96 6.62; Mo -1.58 -2.96 6.62; Mo 1.58 -2.96 -6.62; Mo -1.58 -2.96 -6.62; Mo 0.00 5.08 6.62; Mo 0.00 5.08 -6.62; Mo 0.00 -7.30 4.20; Mo 0.00 -7.30 -4.20; Mo 0.00 -1.74 8.47; Mo 0.00 -1.74 -8.48; Mo -1.58 3.23 7.89; Mo 1.58 3.23 7.89; Mo 1.57 3.23 -7.89; Mo -1.58 3.23 -7.89; Mo 0.00 1.39 9.04; Mo 0.00 1.39 -9.04; Mo 3.15 -1.73 8.47; Mo -3.15 -1.73 8.47; Mo 3.15 -1.73 -8.47; Mo -3.15 -1.73 -8.47; Mo 0.00 -4.81 7.89; Mo 0.00 -4.81 -7.89; Mo 3.15 1.39 9.04; Mo -3.15 1.39 9.04; Mo 3.15 1.39 -9.04; Mo -3.15 1.39 -9.04; Mo 1.57 -0.50 10.22; Mo -1.58 -0.50 10.22; Mo 1.57 -0.50 -10.23; Mo -1.58 -0.50 -10.23; Mo 1.57 -3.58 9.75; Mo -1.58 -3.58 9.75; Mo 1.57 -3.58 -9.75; Mo -1.58 -3.58 -9.75; Mo 0.00 -7.90 7.22; Mo 0.00 -7.90 -7.22; Mo 0.00 4.45 9.75; Mo 0.00 4.45 -9.75; Mo 1.57 2.68 11.01; Mo -1.58 2.68 11.01; Mo 1.57 2.68 -11.01; Mo -1.58 2.68 -11.02; Mo 0.00 -2.38 11.58; Mo 0.00 -2.38 -11.59; Mo 0.00 0.82 11.92; Mo 0.00 0.82 -11.92; Mo 3.15 -2.38 11.58; Mo -3.15 -2.38 11.58; Mo 3.15 -2.38 -11.59; Mo -3.15 -2.38 -11.59; Mo 0.00 -5.36 11.01; Mo 0.00 -5.36 -11.01; Mo 3.15 0.82 11.92; Mo -3.15 0.82 11.92; Mo 3.15 0.82 -11.92; Mo -3.15 0.82 -11.92; Mo 0.00 7.54 10.22; Mo 0.00 7.54 -10.23; Mo 1.57 -1.02 13.19; Mo -1.58 -1.02 13.19; Mo 0.00 3.87 13.19; Mo 1.57 -4.16 13.19; Mo -1.58 -4.16 13.19; Mo 0.00 7.02 13.19"}, "run_times": ["relaxations with the learned potential PET-MAD, which propose the guest's sites, 3 runs (126 to 128 atoms): 98 to 197 s each on 16 vCPUs (AMD EPYC).", "r²SCAN relaxation, 11 runs (126 to 129 atoms): 177 to 792 s each on 8 vCPUs (AMD EPYC, Intel Xeon).", "r²SCAN single point, with a search for lower electronic states, in the DFT code (128 atoms): 340 s on 16 vCPUs (AMD EPYC).", "r²SCAN single point, with a search for lower electronic states, in the DFT code, 3 runs (126 to 128 atoms): 34 to 65 s each on one H200.", "PBEsol stresses of the perfect crystal, for its lattice, in the DFT code (1 atoms): 5 s on 16 vCPUs (AMD EPYC).", "PBEsol single point, with a search for lower electronic states, in the DFT code, 3 runs (126 to 128 atoms): 19 to 23 s each on one H200.", "PBEsol single point, with a search for lower electronic states, in the DFT code, 2 runs (127 to 128 atoms): 144 to 1,018 s each on 16 vCPUs (AMD EPYC, Intel Xeon).", "RPBE stresses of the perfect crystal, for its lattice, in the DFT code (1 atoms): 4 s on 16 vCPUs (AMD EPYC).", "RPBE single point, with a search for lower electronic states, in the DFT code, 3 runs (126 to 128 atoms): 16 to 25 s each on one H200.", "RPBE single point, with a search for lower electronic states, in the DFT code, 2 runs (127 to 128 atoms): 100 to 327 s each on 16 vCPUs (AMD EPYC).", "r²SCAN single point, with a search for lower electronic states, in the DFT code, 6 runs (126 to 127 atoms): 42 to 79 s each on one H100.", "r²SCAN relaxation (126 atoms): 16 s on one H200.", "r²SCAN relaxation, 3 runs (127 atoms): 385 to 1,196 s each on 16 vCPUs (Intel Xeon).", "r²SCAN relaxation (126 atoms): 27 s on one H100.", "PBEsol single point, with a search for lower electronic states, in the DFT code, 2 runs (127 atoms): 31 to 43 s each on one H100.", "RPBE single point, with a search for lower electronic states, in the DFT code, 2 runs (127 atoms): 29 to 35 s each on one H100."]}